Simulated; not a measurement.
{"property": "local vibrational modes of a defect", "host": "monoclinic ZrO₂", "formula": "ZrO2", "defect": "C on a site of O paired with Ti on a site of Zr", "symbol": "C_O–Ti_Zr", "charge": "+2", "space_group_of_the_host": "P2_1/c", "series": ["Local modes of C on a site of O paired with another defect, in monoclinic ZrO₂", "Local modes of C_O–Ti_Zr in monoclinic ZrO₂, by charge", "Local modes of C_O–Ti_Zr(+2) across hosts"], "method": "Every value is calculated by DFT, and not measured, in the plane-wave PAW program VASP 6.6.1, and is in the meta-GGA r²SCAN unless it's under another method's name. The cell has 72 sites, on the lattice of r²SCAN in our DFT code, with one mean-value k-point, a cutoff of 500 eV and the PAW files C_GW_new, O_GW_new, Ti_sv_GW and Zr_sv_GW. Its charge has a uniform background, and its forces no correction for that. Each run began with a rough one in PBEsol, from neutral atoms, whose mismatch in charge can set off a BRMIX warning there. The form and spin that it starts from were the lowest at this charge in HSE06, in a search of many sites, shapes and spins in our DFT code, on an earlier build, in which this charge is stable for some Fermi levels. That leaves out states whose carrier spreads into the host's bands. Such a search misses a lower form in about 4% of cases. r²SCAN relaxed that start, and moved the light atom (C#1) by ±0.02 Å along three axes. The other force constants began as the perfect supercell's in r²SCAN, with guessed springs for new bonds. Those that a local mode needs were then calculated, by further moves along it, until at least 95% of it lay along calculated moves. That analysis is by our own code. To compare methods, the screened hybrid HSE06 and the GGAs PBEsol and RPBE were each set to relax the defect in that cell, and to move it there along the highest of those modes, up to three (only the highest of a degenerate set), allowing for a small change in their shape. All keep that one lattice. Each method's own would change its values. There is no dispersion term, spin–orbit coupling, temperature or zero-point expansion of the lattice.", "lab_check": "For modes of heavier atoms, r²SCAN passed a check against 45 measured lines in semiconductors, with none in an oxide. It found no mode for one. Its harmonic values of the rest were 2.0% off on average and 9% at worst, and its changes between defects in one host were 8% off, with the right sign in 269 of the 270 that were over 3%. HSE06 was about 2% off, and PBEsol and RPBE 3 to 4% too low. Over both H and heavier atoms, 45 isotope shifts were 4.6% off. Most of the measured lines were read in abstracts, reviews and tables, and no mode in a gap of the host's bands was among them.", "known_error": "In 95 defects in oxides, nitrides and other crystals with wide gaps, a cell of about twice this size changed local modes by 0.5% on average and 2.6% at most, but for one that relaxed otherwise. A 2×2×2 k-mesh changed those of about 120 defects by 0.2% on average and 3% at most. Harder PAW files at 950 eV changed 115 defects' modes by 0.5% on average and 7% at most. Moving every atom changed three defects' by at most 0.2%. A mode near a band's edge can count as local in one cell and not in another, and one can be missed if it's weakly localised, above all in a gap, or if it lies mostly on a displaced neighbour. Under 1,000 cm⁻¹ HSE06's values, which come from its forces, are now and then rough. ", "definitions": "A local mode here lies outside the perfect crystal's phonon bands (over 1% above their top, or in a gap and 2.5% clear of them), and has at least 30% of its kinetic energy on the light atoms and their neighbours. The defect's other atoms may have modes of their own, which are given apart, and only where they were calculated and lie over 2% above the bands. The point group is that of the atoms within about 3 Å of the defect, to 0.05 Å. Modes that it makes degenerate are given as one, at their mean, since the cell's shape and its k-points can split them, and can lower the point group too. Wavenumbers are harmonic unless they're called anharmonic, and are for each element's commonest isotope. Whether a mode shows in infrared absorption or Raman scattering isn't calculated. A light atom's force constants and own wavenumbers are with every other atom held, along its three principal axes, and aren't lines of a spectrum. Its quartiles are those of the wavenumbers among which its kinetic energy along that axis is shared once all atoms move. Inside the host's bands these are rough, since they rest mostly on the perfect crystal's force constants, and are no sharp lines. A small v is a vacancy.", "structure_in_r²SCAN": {"shape": "One C lies between the sites, with 2 O at 1.46 to 1.49 Å, 1 Ti at 1.98 Å and 2 Zr at 2.44 to 2.78 Å. One Ti lies 0.40 Å from a 7-fold site of Zr, with 6 O at 1.95 to 2.29 Å and 1 C at 1.98 Å. A 3-fold site of O is empty, 1.01 Å from the C and 2.33 Å from the Ti. Those two atoms are 1.98 Å apart.", "point_group": "C1", "atoms_Å": {"C#1": "0.000 0.000 0.000", "O#2": "-0.328 1.424 -0.053", "O#3": "0.390 -0.158 -1.426", "Ti#4": "1.744 0.926 0.073", "Zr#5": "-1.631 -1.772 0.364", "Zr#6": "-1.166 1.225 -2.212"}, "largest_force_left_eV/Å": 0.006}, "electrons_in_r²SCAN": {"net_spin_μB": 0, "least_gap_within_one_spin_at_the_k_point_eV": 2.22, "energies_of_other_net_spins_above_it_unrelaxed_eV": {"2 μB": 1.75}}, "top_of_the_host's_phonon_bands_in_r²SCAN": "806 cm⁻¹, from the force constants of a perfect cell of 144 sites. Those lack the long-range field of the longest longitudinal optical waves, which may lie higher, or in a gap. Without that field a gap among the optical bands can also close, and a mode in it then isn't listed.", "local_modes": [{"r²SCAN_wavenumber_cm⁻¹": 903, "degeneracy": 1, "lies": "12% above the host's phonon bands", "shares_of_its_kinetic_energy": {"C#1": 0.67, "O#2": 0.18, "O#3": 0.09, "Ti#4": 0.02}, "moves_for_a_longest_of_1": {"C#1": "-0.35 -0.81 0.48", "O#2": "-0.14 0.43 -0.05", "O#3": "0.06 0.00 -0.31", "Ti#4": "0.09 0.03 0.01"}, "changes_of_bonds_with_those_moves": {"C#1–O#2": 1.17, "C#1–O#3": 0.78, "C#1–Ti#4": 0.76, "C#1–Zr#5": -0.91, "C#1–Zr#6": 0.6}, "isotopes_in_r²SCAN": [{"change": "¹³C in place of ¹²C at C#1", "wavenumber_cm⁻¹": 880, "shift_cm⁻¹": -23.0}], "by_method_cm⁻¹": {"r²SCAN": 903, "HSE06": 955, "PBEsol": 897, "RPBE": 889}, "methods'_range_as_%_of_their_mean": 7.2}], "light_atoms_in_r²SCAN": [{"atom": "C#1", "neighbours_Å": {"O#2": 1.462, "O#3": 1.487, "Ti#4": 1.976, "Zr#5": 2.436, "Zr#6": 2.785}, "principal_axes": [{"axis": "-0.58 -0.74 0.34", "force_constant_eV/Å²": 28.3, "own_wavenumber_cm⁻¹": 800, "quartiles_cm⁻¹": [780, 900, 900]}, {"axis": "-0.71 0.25 -0.66", "force_constant_eV/Å²": 20.5, "own_wavenumber_cm⁻¹": 682, "quartiles_cm⁻¹": [560, 770, 780]}, {"axis": "-0.40 0.62 0.67", "force_constant_eV/Å²": 11.8, "own_wavenumber_cm⁻¹": 516, "quartiles_cm⁻¹": [240, 540, 700]}]}], "bonds_by_method_Å": {"mean from C#1 to O#2 and O#3": {"r²SCAN": 1.474, "HSE06": 1.453, "PBEsol": 1.468, "RPBE": 1.483}}, "host_crystal": {"primitive_cell_Å": ["5.1534 0.0000 -0.0098", "0.0000 5.2249 0.0000", "-0.8617 0.0000 5.2606"], "supercell_matrices": {"72 sites": [[-1, 1, 1], [-1, -1, 1], [1, 0, 2]]}}, "run_times": ["r²SCAN relaxation, force constants and local modes, in VASP, in the small cell (72 atoms): 2,167 s on 16 vCPUs (AMD EPYC).", "HSE06 relaxation and displacements, in VASP, in the small cell (72 atoms): 1,960 s on 32 vCPUs (Intel Xeon).", "PBEsol relaxation and displacements, in VASP, in the small cell (72 atoms): 637 s on 16 vCPUs (AMD EPYC).", "RPBE relaxation and displacements, in VASP, in the small cell (72 atoms): 671 s on 16 vCPUs (AMD EPYC).", "r²SCAN single point at another spin, in VASP, in the small cell (72 atoms): 303 s on 16 vCPUs (AMD EPYC)."]}